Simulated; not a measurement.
{"formula": "Bi3InMo2O12", "space_group": "C2/c", "property": "orbital make-up of the electronic states", "method": {"name": "r²SCAN, with Löwdin's projections of the states", "program": "our DFT code", "known_error": "In our tests on 61 crystals, our DFT code and VASP agreed within 0.05 eV on a centre and 1 point on a share nine times in ten, but another choice of orbitals often changes a share by 10 to 60% of itself, and typically moves a centre by 0.1 eV, or by 0.3 for an early metal's d and 0.7 for a metal's p."}, "notes": ["Our DFT code projects the states on free atoms' orbitals, made orthogonal by Löwdin's method, and our own script averages over energy, so counts and shares are approximate.", "A shell's centre is the mean energy of the middle 80% of its filled states, over all its element's atoms, and its marks are the means around their 10% and 90% points. Its count includes its share of the bonds, so a formally empty shell has one too.", "What a shell has below the lowest energy that is counted, as in the 2s bands of N, O and F, is left out, so its count can be short.", "Energies are from the valence-band top, and states are counted down to −12 eV, or −17 for Bi 6s and In 5s. A shell may have gaps between its marks, so its centre is a mean and needn't be a level. Weight in a distant band can pull a mark far out, and the centre too.", "The shares of the highest filled and the lowest empty state are means over any states that are degenerate with them. Those within 0.3 eV can differ, since a flatter band nearby can outweigh that state.", "The rest of the states lies in shells that aren't named, such as most elements' outer s, or in no orbital, as between the atoms. Most metals' empty p shells aren't projected on, so their neighbours' counts and shares take in part of that weight.", "These states are calculated without spin–orbit coupling, which would split Bi 6p and In 5p.", "The remaining notes are on the crystal's structure and ground state.", "With spin–orbit coupling a gap in r²SCAN is usually too narrow, so it needn't be nearer the real one than the gap without."], "caution": "The crystal's structure or ground state is in some doubt; see the notes after the results.", "structure": {"cell": {"a": 17.058, "b": 11.62, "c": 5.37, "beta": 104.87}, "sites": [["Bi", "4e", 0, 0.1601, 0.25], ["Bi", "8f", 0.1563, 0.3822, 0.4352], ["In", "4e", 0, 0.5937, 0.25], ["Mo", "8f", 0.1683, 0.1276, 0.9274], ["O", "8f", 0.0516, 0.2921, 0.5255], ["O", "8f", 0.0854, 0.477, 0.0869], ["O", "8f", 0.0957, 0.0428, 0.7197], ["O", "8f", 0.1159, 0.2146, 0.118], ["O", "8f", 0.2163, 0.2126, 0.7381], ["O", "8f", 0.2466, 0.045, 0.1326]], "relaxed_in": "r²SCAN", "starting_structure": "a guess, made by putting other elements into another crystal's structure, and relaxing or resizing it with learned potentials"}, "values": {"filled_shells": {"Bi 6s": {"electrons_per_atom": 1.8, "centre_eV": -7.74, "lower_mark_eV": -9.6, "upper_mark_eV": -0.6}, "Bi 6p": {"electrons_per_atom": 1.2, "centre_eV": -3.52, "lower_mark_eV": -5.2, "upper_mark_eV": -1.2}, "In 5s": {"electrons_per_atom": 0.6, "centre_eV": -4.72, "lower_mark_eV": -6.2, "upper_mark_eV": -3.2}, "In 5p": {"electrons_per_atom": 0.7, "centre_eV": -3.15, "lower_mark_eV": -4.7, "upper_mark_eV": -1.6}, "Mo 4d": {"electrons_per_atom": 3.4, "centre_eV": -4.26, "lower_mark_eV": -5.2, "upper_mark_eV": -2.7}, "O 2p": {"electrons_per_atom": 4.8, "centre_eV": -2.52, "lower_mark_eV": -4.9, "upper_mark_eV": -0.7}}, "shares_within_0.3_eV_of_the_valence_band_top_percent": {"O 2p": 75, "Bi 6s": 16, "Bi 6p": 5, "Mo 4d": 1, "the rest": 2}, "shares_within_0.3_eV_of_the_conduction_band_bottom_percent": {"Mo 4d": 50, "O 2p": 27, "Bi 6p": 17, "the rest": 6}, "shares_of_the_highest_filled_state_percent": {"O 2p": 75, "Bi 6s": 18, "Bi 6p": 4, "Mo 4d": 1, "the rest": 2}, "shares_of_the_lowest_empty_state_percent": {"Mo 4d": 50, "O 2p": 24, "Bi 6p": 19, "the rest": 6}}, "ground_state": {"method": "r²SCAN", "program": "our DFT code", "energy_above_hull_meV_per_atom": 0, "magnetic_order": "none"}, "notes_on_the_results": {"notes": ["The remaining notes are on the crystal's structure and ground state.", "The ground state's band edges weren't searched for again with spin–orbit coupling, so its gap with that may be too wide.", "Without spin–orbit coupling, a wide gap in r²SCAN of an oxide of Bi is typically within about 10% of the measured edge of absorption."]}, "run_times": {"this_property": ["Our DFT code, r²SCAN single point with density of states (36 atoms, 45 k-points, 396-point k-mesh for the density of states): 86 s on 16 vCPUs (AMD EPYC)."]}}